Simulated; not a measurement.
{"formula": "Ba4Sb2O", "space_group": "I4mm", "property": "phonon spectrum", "method": {"name": "harmonic phonons by finite displacements in r²SCAN+rVV10", "program": "The DFT code for the forces and phonopy 4.13 for the interpolation, with our own scripts for the force constants and sums", "known_error": "In our tests of r²SCAN on insulators without moments, the highest optical frequency at Γ, without any longitudinal shift, was typically 1.3% from the measured one (91 crystals) and the entropy at 298 K 1.2% (62), with nine in ten within about 6 and 4%, but one soft polar mode was 30% too low."}, "notes": ["The force constants are from frozen waves at 4 distinct wavevectors, on a superlattice that is at least 10 Å across.", "The LO–TO splitting is from Born charges and ε∞ found by perturbation theory with r²SCAN.", "The optical frequencies at Γ are without the shift of the longitudinal modes.", "The sums over the modes are given whether or not the crystal survives to each temperature, and leave out anharmonicity and thermal expansion.", "An instability between the calculated wavevectors could be missed, as could a weak one to a uniform strain.", "The Debye temperature is that of a Debye spectrum with the same mean frequency, and can lie far from the usual one, which rests on the sound waves.", "The dispersion's lines are in the reciprocal axes of the conventional cell, and run from Γ up to the wave that doubles the primitive cell. A point with * is interpolated, which is least sure for the lowest branches, and can make a real mode imaginary. At ζ = 0 the longitudinal modes have their shift for that direction.", "Wavevectors q are in the reciprocal axes of the conventional cell.", "The values leave out spin–orbit coupling.", "The remaining notes are on the crystal's structure and ground state.", "Without spin–orbit coupling, a narrow gap in r²SCAN+rVV10 of a compound of Sb, Te, Hg or Tl can be too wide as well as too narrow.", "With spin–orbit coupling a gap in r²SCAN+rVV10 is usually too narrow, so it needn't be nearer the real one than the gap without."], "structure": {"cell": {"a": 5.221, "c": 18.496}, "sites": [["Ba", "2a", 0, 0, 0], ["Ba", "2a", 0, 0, 0.3454], ["Ba", "4b", 0, 0.5, 0.1652], ["Sb", "2a", 0, 0, 0.5298], ["Sb", "2a", 0, 0, 0.8033], ["O", "2a", 0, 0, 0.1463]], "relaxed_in": "r²SCAN+rVV10", "starting_structure": "a guess, made by putting other elements into another crystal's structure, and relaxing or resizing it with learned potentials"}, "values": {"has_imaginary_modes": false, "highest_frequency_cm-1": 350, "optical_frequencies_at_gamma_cm-1": [52, 52, 57, 57, 60, 76, 76, 76, 83, 83, 96, 108, 108, 110, 117, 215, 216, 216], "highest_longitudinal_frequency_at_gamma_cm-1": 260, "frequencies_at_zone_boundary_cm-1": {"q = (0, 0, 1)": [25, 25, 41, 41, 51, 60, 64, 64, 67, 75, 75, 82, 82, 95, 109, 109, 115, 136, 216, 216, 239], "q = (1/2, 1/2, 0)": [41, 45, 52, 55, 57, 61, 67, 75, 77, 77, 85, 85, 91, 93, 95, 106, 124, 162, 193, 347, 347], "q = (1/2, 0, 1/2)": [48, 50, 51, 56, 59, 60, 70, 76, 77, 89, 91, 91, 95, 97, 103, 107, 113, 136, 194, 230, 350]}, "dispersion_cm-1": {"(ζ, 0, 0)": {"ζ = 0": [0, 0, 0, 52, 53, 57, 58, 60, 76, 76, 81, 83, 96, 97, 108, 110, 117, 121, 215, 216, 260], "ζ = 1/4*": [31, 32, 52, 55, 56, 58, 61, 64, 78, 79, 83, 88, 96, 104, 106, 110, 119, 125, 205, 223, 308], "ζ = 1/2*": [48, 50, 51, 57, 59, 60, 69, 76, 77, 89, 90, 91, 95, 99, 102, 108, 112, 136, 194, 230, 350], "ζ = 3/4*": [39, 41, 43, 47, 59, 64, 65, 69, 75, 77, 81, 83, 94, 102, 105, 112, 116, 127, 211, 223, 298], "ζ = 1": [25, 25, 41, 41, 51, 60, 64, 64, 67, 75, 75, 82, 82, 95, 109, 109, 115, 136, 216, 216, 239]}, "(ζ, ζ, 0)": {"ζ = 0": [0, 0, 0, 52, 53, 57, 58, 60, 76, 76, 81, 83, 96, 97, 108, 110, 117, 121, 215, 216, 260], "ζ = 1/8*": [22, 23, 40, 53, 55, 57, 61, 62, 77, 78, 81, 87, 95, 104, 106, 110, 116, 124, 209, 237, 275], "ζ = 1/4*": [39, 40, 53, 54, 55, 60, 69, 70, 80, 81, 82, 91, 94, 95, 103, 107, 119, 139, 199, 286, 308], "ζ = 3/8*": [43, 48, 50, 54, 58, 63, 72, 75, 76, 79, 84, 85, 93, 94, 97, 106, 122, 156, 193, 329, 336], "ζ = 1/2": [41, 45, 52, 55, 57, 61, 67, 75, 77, 77, 85, 85, 91, 93, 95, 106, 124, 162, 193, 347, 347]}, "(0, 0, ζ)": {"ζ = 0": [0, 0, 0, 52, 52, 57, 57, 60, 76, 76, 78, 83, 83, 106, 108, 108, 113, 137, 216, 216, 243], "ζ = 1/4*": [8, 8, 15, 50, 50, 59, 59, 60, 76, 76, 78, 83, 83, 102, 108, 108, 115, 137, 216, 216, 243], "ζ = 1/2*": [16, 16, 30, 47, 47, 60, 61, 61, 76, 76, 77, 83, 83, 97, 109, 109, 116, 136, 216, 216, 241], "ζ = 3/4*": [22, 22, 43, 43, 43, 60, 63, 63, 72, 75, 75, 82, 82, 95, 109, 109, 116, 136, 216, 216, 239], "ζ = 1": [25, 25, 41, 41, 51, 60, 64, 64, 67, 75, 75, 82, 82, 95, 109, 109, 115, 136, 216, 216, 239]}}, "density_of_states": {"bin_width_cm-1": 20, "percent_of_modes": [0, 3, 21, 21, 21, 14, 4, 2, 0, 3, 2, 2, 1, 1, 1, 1, 1, 2]}, "mean_frequency_cm-1": 105, "mean_frequency_by_element_cm-1": {"Ba": 79, "Sb": 85, "O": 254}, "debye_temperature_of_the_mean_frequency_K": 202, "widest_gap_cm-1": 31, "branch_groups": [{"branches": 18, "range_cm-1": [0, 162], "kinetic_energy_percent": {"Ba": 66, "Sb": 33}}, {"branches": 3, "range_cm-1": [193, 350], "kinetic_energy_percent": {"O": 95}}], "zero_point_energy_meV_per_atom": 19.6, "vibrational_free_energy_meV_per_atom": {"50 K": 18, "100 K": 10, "200 K": -21, "298 K": -64, "600 K": -239, "1000 K": -531}, "vibrational_entropy_J_per_K_mol_atoms": {"50 K": 9.4, "100 K": 21.6, "200 K": 36.9, "298 K": 46.4, "600 K": 63.6, "1000 K": 76.3}, "isochoric_heat_capacity_J_per_K_mol_atoms": {"50 K": 14.3, "100 K": 20.3, "200 K": 23.4, "298 K": 24.2, "600 K": 24.8, "1000 K": 24.9}, "isochoric_specific_heat_at_298_K_J_per_g_K": 0.209, "mean_on_site_force_constant_N_per_m": {"Ba": 59, "Sb": 56, "O": 65}, "rms_displacement_along_one_axis_at_298_K_Å": {"Ba": 0.119, "Sb": 0.109, "O": 0.12}, "rms_displacement_along_one_axis_at_0_K_Å": {"Ba": 0.043, "Sb": 0.042, "O": 0.069}, "rms_displacement_by_axis_at_298_K_Å": {"Ba": {"c": 0.121, "perpendicular to c": 0.118}, "Sb": {"c": 0.101, "perpendicular to c": 0.112}, "O": {"c": 0.152, "perpendicular to c": 0.1}}}, "ground_state": {"method": "r²SCAN+rVV10", "program": "dft", "energy_above_hull_meV_per_atom": 0, "magnetic_order": "none"}, "notes_on_the_results": {"notes": ["The zone's boundary is listed only where a wave doubles the cell. The softest mode there has 65% of its kinetic energy on Ba and 33% on Sb, and moves the atoms mostly perpendicular to c."]}, "run_times": {"this_property": ["r²SCAN+rVV10 single point (7 atoms, 256 k-points): 22 s on 4 vCPUs (AMD EPYC).", "r²SCAN+rVV10 single point, 39 runs: from 13 s (7 atoms, 256 k-points) to 37 s (14 atoms, 128 k-points) on 16 vCPUs (AMD EPYC), summing to 17 min.", "r²SCAN DFPT permittivity and Born charges with their ground state (7 atoms, 100 k-points, 600-point k-mesh for the density and further k-points of its own for the field's response): 41 s on 16 vCPUs (AMD EPYC).", "phonopy, phonon spectrum and thermal properties from given force constants (7 atoms): 1 s on 4 vCPUs (AMD EPYC).", "phonopy, phonon density of states from given force constants (7 atoms): 1 s on 4 vCPUs (AMD EPYC).", "phonopy, phonon dispersion from given force constants (7 atoms): 1 s on 4 vCPUs (AMD EPYC).", "Together these used 4.8 vCPU-hours."]}}